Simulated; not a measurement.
{"series": "Adsorption of the compounds MF3 on Si(111), with one H on each top Si atom", "what_changes": "the central atom M", "about": "These values are gathered from the members' own records, and the series may have further members that aren't given here. A pair of members is compared in the methods that have both. The methods disagree on it if two put it in opposite orders, each by more than any stated margin, and it's otherwise too close to tell if one is within that margin. Signs are counted likewise. A percentage is null where the mean size is within the margin. Agreement between methods doesn't show that they're right.", "quantities": [{"quantity": "adsorption energy, in eV", "methods_and_checks": ["Plane-wave PAW DFT, with one adsorbate in a periodic slab's cell. A learned potential proposed the poses, r²SCAN+rVV10 relaxed the best, and the other functionals took its lowest structure, which they relaxed again on metals and left as it was elsewhere, so another form may be lower in them. Each value is for the lowest structure found in which the adsorbate stays whole, counted from the clean slab and the free adsorbate, and is negative for binding. A member that reacted in every start, or in effect in its lowest structure, is missing. Reactions weren't searched for and no barrier was calculated, so a member with no remark on a lower product may be only metastable too. Members can also differ in their cell, as each one's coverage shows, and unlike surfaces in their slab's thickness and in how fully they're ended."], "members": [{"member": "BF3", "note": "0.9 per nm²; no bond to the surface; its class is unchecked against measurements", "r²SCAN+rVV10": -0.17, "rev-vdW-DF2": -0.14, "RPBE-D3": -0.12, "HSE06-D3": -0.16, "ωB97M-V": -0.17}, {"member": "NF3", "note": "0.9 per nm²; no bond to the surface; the search also met a lower product of a reaction, at -2.42 eV in r²SCAN+rVV10; its class is unchecked against measurements", "r²SCAN+rVV10": -0.14, "rev-vdW-DF2": -0.12, "RPBE-D3": -0.07, "HSE06-D3": -0.1, "ωB97M-V": -0.15}, {"member": "ClF3", "note": "0.9 per nm²; Cl partly bonded to the surface's H at 1.96 Å; the search also met a lower product of a reaction, at -6.10 eV in r²SCAN+rVV10; its class is unchecked against measurements", "r²SCAN+rVV10": -0.34, "rev-vdW-DF2": -0.39, "RPBE-D3": -0.31, "HSE06-D3": -0.19, "ωB97M-V": -0.03}], "agreement": {"margin": 0.05, "all methods": {"on_each_member's_sign": {"agree": 2, "disagree": 0, "too_close_to_tell": 1}, "on_each_pair's_order": {"agree": 0, "disagree": 2, "too_close_to_tell": 1}}, "rev-vdW-DF2 against r²SCAN+rVV10": {"on_each_member's_sign": {"agree": 3, "disagree": 0}, "on_each_pair's_order": {"agree": 2, "disagree": 0, "too_close_to_tell": 1}, "mean_difference": 0.0, "mean_absolute_difference_as_percent_of_the_mean_size": 15.4, "mean_absolute_difference_in_changes_between_members_as_percent_of_their_mean_size": 40.0}, "RPBE-D3 against r²SCAN+rVV10": {"on_each_member's_sign": {"agree": 3, "disagree": 0}, "on_each_pair's_order": {"agree": 2, "disagree": 0, "too_close_to_tell": 1}, "mean_difference": 0.05, "mean_absolute_difference_as_percent_of_the_mean_size": 23.1, "mean_absolute_difference_in_changes_between_members_as_percent_of_their_mean_size": 20.0}, "HSE06-D3 against r²SCAN+rVV10": {"on_each_member's_sign": {"agree": 3, "disagree": 0}, "on_each_pair's_order": {"agree": 1, "disagree": 0, "too_close_to_tell": 2}, "mean_difference": 0.0667, "mean_absolute_difference_as_percent_of_the_mean_size": 30.8, "mean_absolute_difference_in_changes_between_members_as_percent_of_their_mean_size": 70.0}, "ωB97M-V against r²SCAN+rVV10": {"on_each_member's_sign": {"agree": 2, "disagree": 0, "too_close_to_tell": 1}, "on_each_pair's_order": {"agree": 0, "disagree": 2, "too_close_to_tell": 1}, "mean_difference": 0.1, "mean_absolute_difference_as_percent_of_the_mean_size": 49.2, "mean_absolute_difference_in_changes_between_members_as_percent_of_their_mean_size": 160.0}}}]}